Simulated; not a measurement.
{"material": "P-4m2 InGaAs₂(100) [zincblende (110)] on F-43m ScNiSb(110)", "family": "junctions of semiconductors and insulators", "design": {"substrate": "ScNiSb", "film": "InGaAs2", "fit": 1}, "method": "One abrupt interface between two stoichiometric slabs in vacuum, at 0 K, with the film strained to the substrate. Indices are on the axes of each space group's standard setting. Each crystal was relaxed beforehand in r²SCAN+rVV10 in VASP. The learned potential PET-MAD ranked its faces and endings, and with D3 chose the arrangement, and but for magnetic metals and some other magnets set the film's thinning and inner displacements and each slab's far face, which DFT holds as they are. r²SCAN+rVV10 in our DFT code (PAW, 480 eV, dipole correction) relaxed up to 6 Å on each side of the interface, and the same atoms of each slab alone, for up to three pairs of endings. The values are those of the pair with the highest work of separation less the cost of its two cuts, which is the potential's less what the bare slabs gain in DFT. Band edges are those of the unstrained bulk crystals in HSE06, plus any spin–orbit shift from r²SCAN in VASP, lined up by the atoms' potentials in each slab's middle, and followed to the interface along any field there.", "check_against_measurements": {"summary": "The valence offsets were compared with published measurements on 103 pairs, whatever face was measured, and the conduction offsets on 40, many of them derived from measured gaps. They were 0.91 and 0.93 eV off (root mean square). Half of the valence offsets were within 0.38 eV, but 19 missed by over 1 eV, and the worst by 3.9 eV. Sorted afterwards, those with a face that is said to be made neutral by a partly filled plane, or with a warning of a field, did no better than predicting no change, and those with a gap of over 6 eV were about 1.2 eV off. The work and the dipole are unchecked. About a fifth of the library was added after this comparison: most of its magnets, ordered alloys and semimetals, every crystal of over 24 atoms, and those with Pr, Nd or a noble gas.", "properties": {"valence offset": {"bar": "missed, with a mean error in a change of 0.92 eV, against a bar of 0.35 and 1.76 for predicting no change", "least_change_taken_as_resolved": "0.95 eV"}, "conduction offset": {"bar": "missed, with a mean error in a change of 0.70 eV, against a bar of 0.35 and 1.42 for predicting no change", "least_change_taken_as_resolved": "0.95 eV"}}}, "known_limit": "Our DFT code often warns that a k-mesh, which is shifted off Γ, lacks the crystal's symmetry. For 107 bulk crystals with that warning, the HSE06 gaps were within 0.1 eV of VASP's. Its effect on the slabs is untested.", "warnings": ["Under this face, InGaAs₂'s ordered cell has planes with unlike shares of In and Ga, where a random alloy's are alike. So its bare levels and the values belong to this ordering and ending, and needn't be the alloy's.", "InGaAs₂ is a small ordered cell, which stands for a crystal whose mixed atoms are usually disordered. Its gap and band edges may differ from a random one's by a few tenths of an eV.", "Nothing tests how far the two crystals would react in time, or whether this interface could be grown. Other faces, endings or oxygen contents can give very different values."], "caution": "Some of these results are doubtful; see the notes after them.", "substrate": {"formula": "ScNiSb", "space_group": "F-43m", "lattice_lengths_A": [6.066, 6.066, 6.066], "face": "(110)", "cells_in_the_ending": 1, "outer_planes_before_relaxing": "ScNiSb, ScNiSb at 2.1 Å", "on_the_relaxed_bare_face": "each element's outermost atom lies at a depth of 0.0 Å for Sb, 0.2 Å for Sc and 0.3 Å for Ni", "hse06_gap_eV": 0.36, "r2scan_rvv10_gap_without_spin_orbit_coupling_eV": 0.35, "spin_orbit_coupling_included": true, "bare_ionisation_energy_eV": 4.02, "bare_electron_affinity_eV": 3.66}, "film": {"formula": "InGaAs2", "space_group": "P-4m2", "lattice_lengths_A": [4.129, 4.129, 5.929], "face": "(100)", "cells_in_the_ending": 1, "outer_planes_before_relaxing": "GaAs, InAs at 2.1 Å", "on_the_relaxed_bare_face": "each element's outermost atom lies at a depth of 0.0 Å for As, 0.8 Å for Ga and 2.2 Å for In", "note": "The lattice lengths are the unstrained crystal's, and the bare levels the strained film's.", "hse06_gap_eV": 0.56, "r2scan_rvv10_gap_without_spin_orbit_coupling_eV": 0.33, "spin_orbit_coupling_included": true, "bare_ionisation_energy_eV": 5.25, "bare_electron_affinity_eV": 4.69}, "fit": "1 cell of InGaAs₂(100) on 1 of ScNiSb(110), with [010] along [1-10], in 26.0 Å² and 57 atoms; the film is strained by +3.9% and +2.3% in the plane and −1.6% along its normal", "values": {"valence_offset_eV": -0.78, "conduction_offset_eV": -0.58, "work_of_separation_J_per_m2": 2.08, "shortest_distance_across_A": 2.4, "interface_dipole_eV": 0.45, "alignment": "a broken gap (type III), with the lower conduction edge in InGaAs₂ and the higher valence edge in ScNiSb"}, "standard_errors": {"valence_offset_eV": 0.2, "conduction_offset_eV": 0.2, "interface_dipole_eV": 0.2}, "definitions": {"valence_offset_eV": "The film's valence edge less the substrate's.", "conduction_offset_eV": "The film's conduction edge less the substrate's.", "work_of_separation_J_per_m2": "The energy to part the interface into two relaxed slabs, with the film still strained.", "shortest_distance_across_A": "The shortest distance between an atom of the substrate and one of the film.", "interface_dipole_eV": "How far joining raises the film's levels against the substrate's, from where a common vacuum level puts them.", "standard_errors": "Rough allowances for tied endings, a field in a slab, charge in r²SCAN's bands or a semimetal's gap on the k-mesh. They aren't statistical, and leave out the method's own error."}, "search": ["the learned potential PET-MAD, with D3's dispersion, relaxed 32 placings of 2 pairs of endings, and has a work of separation of 2.14 J/m² for this one", "ScNiSb ends, before relaxing and in one cell of its face, in ScNiSb, ScNiSb at 2.1 Å", "InGaAs₂ ends, before relaxing and in one cell of its face, in GaAs, InAs at 2.1 Å", "InGaAs₂'s indices are on its ordered cell's axes, and its (100) is the (110) face of its parent zincblende"], "other_endings": ["in the same DFT with InGaAs₂ ending in InAs, GaAs at 2.1 Å, which ranks 0.13 J/m² behind: valence offset −0.79 eV, conduction offset −0.59 eV, dipole +0.23 eV and work of separation 1.95 J/m², with a bare ionisation energy of 5.04 eV for InGaAs₂ and As–Ni nearest across (its joined cell's furthest atom, of As, moved 0.27 Å; less sure, for charge in r²SCAN's own bands)"], "bonding": "shortest distance across 2.40 Å (As–Ni, the film's atom first); contacts within 1.17 times their covalent radii and 0.7 Å of both atoms' shortest: As–Ni 3.8 per nm² at 2.40 Å, Ga–Sb 3.8 per nm² at 2.73 Å, Ga–Sc 3.8 per nm² at 2.75 Å, As–Sc 7.7 per nm² at 2.90 Å", "structure": {"cell_A": [[4.289, 0.0, 0.0], [0.0, 6.066, 0.0], [0.0, 0.0, 60.48]], "symbols": "Sc Ni Sb Sc Ni Sb Sc Ni Sb Sc Ni Sb Sc Ni Sb Sc Ni Sb Sc Ni Sb Sc Ni Sb Sc Ni Sb Sc Ni Sb Sc Ni Sb In As Ga As In As Ga As In As Ga As In As Ga As In As Ga As In As Ga As", "substrate_atoms": 33, "positions_from_the_learned_potential_A": [[0.0, 6.03, 7.38], [2.14, 4.45, 7.48], [0.0, 3.01, 7.18], [2.15, 3.03, 9.43], [4.29, 1.51, 9.47], [2.14, 0.01, 9.46], [0.0, 0.0, 11.6], [2.14, 4.55, 11.6], [4.29, 3.03, 11.59], [2.14, 3.03, 13.72], [0.0, 1.52, 13.72], [2.14, 0.0, 13.72], [0.0, 6.07, 15.87], [2.14, 4.55, 15.87], [0.0, 3.03, 15.87], [2.14, 3.03, 18.01], [0.0, 1.52, 18.01], [2.14, 0.0, 18.01], [0.0, 0.0, 20.15], [2.14, 4.55, 20.15], [0.0, 3.03, 20.15], [2.14, 3.03, 22.3], [0.0, 1.52, 22.3], [2.14, 0.0, 22.3], [0.0, 0.0, 24.43], [2.14, 4.54, 24.42], [4.29, 3.04, 24.43], [2.15, 3.03, 26.59], [4.29, 1.52, 26.55], [2.14, 6.06, 26.54], [4.29, 0.0, 28.66], [2.14, 4.58, 28.67], [4.29, 3.08, 28.7], [2.14, 4.0, 52.68], [4.29, 2.64, 53.3], [0.0, 1.4, 51.16], [2.15, 0.04, 51.13], [2.14, 4.41, 49.06], [4.29, 2.81, 49.08], [4.28, 1.4, 47.04], [2.14, 0.03, 47.04], [2.14, 4.43, 45.01], [4.28, 2.84, 45.01], [4.28, 1.4, 42.98], [2.14, 0.03, 42.98], [2.14, 4.43, 40.95], [4.28, 2.84, 40.95], [4.28, 1.4, 38.91], [2.14, 0.03, 38.91], [2.14, 4.43, 36.88], [4.28, 2.84, 36.88], [4.28, 1.38, 34.9], [2.14, 0.03, 34.82], [2.14, 4.46, 32.76], [4.28, 2.88, 32.9], [4.29, 1.52, 30.93], [2.14, 6.01, 30.6]], "relaxed_positions_A": [[0.0, 6.03, 7.38], [2.14, 4.45, 7.48], [0.0, 3.01, 7.18], [2.15, 3.03, 9.43], [4.29, 1.51, 9.47], [2.14, 0.01, 9.46], [0.0, 0.0, 11.6], [2.14, 4.55, 11.6], [4.29, 3.03, 11.59], [2.14, 3.03, 13.72], [0.0, 1.52, 13.72], [2.14, 0.0, 13.72], [0.0, 6.07, 15.87], [2.14, 4.55, 15.87], [0.0, 3.03, 15.87], [2.14, 3.03, 18.01], [0.0, 1.52, 18.01], [2.14, 0.0, 18.01], [0.0, 0.0, 20.15], [2.14, 4.55, 20.15], [0.0, 3.03, 20.15], [2.14, 3.03, 22.3], [0.0, 1.52, 22.3], [2.14, 0.0, 22.3], [-0.0, -0.0, 24.43], [2.14, 4.55, 24.43], [4.29, 3.03, 24.44], [2.14, 3.03, 26.59], [4.29, 1.51, 26.59], [2.14, 6.07, 26.55], [4.29, -0.01, 28.67], [2.14, 4.59, 28.68], [4.29, 3.08, 28.72], [2.14, 4.02, 52.71], [4.29, 2.65, 53.34], [0.0, 1.42, 51.2], [2.15, 0.06, 51.17], [2.14, 4.43, 49.1], [4.29, 2.82, 49.12], [4.28, 1.42, 47.08], [2.14, 0.05, 47.08], [2.14, 4.44, 45.05], [4.28, 2.86, 45.05], [4.28, 1.42, 43.02], [2.14, 0.05, 43.01], [2.14, 4.44, 40.98], [4.28, 2.86, 40.98], [4.28, 1.42, 38.95], [2.14, 0.05, 38.95], [2.14, 4.44, 36.92], [4.28, 2.86, 36.92], [4.28, 1.39, 34.92], [2.14, 0.03, 34.85], [2.14, 4.47, 32.76], [4.29, 2.89, 32.94], [4.29, 1.52, 30.96], [2.14, 6.0, 30.62]], "largest_force_eV_per_A": 0.035}, "notes_on_the_results": {"warnings": ["In r²SCAN's narrower gaps the two crystals' bands overlap, so charge that passes between them may make the offsets too small."]}, "run_times": ["structure search with the learned potential PET-MAD and D3 (57 atoms): 140 s on 16 vCPUs (AMD EPYC).", "r²SCAN+rVV10 potentials and edges of a bulk crystal in our DFT code, 2 runs (3 to 4 atoms): 5 to 6 s each on 16 vCPUs (AMD EPYC).", "HSE06 band edges of a bulk crystal in our DFT code, 2 runs (3 to 4 atoms): 7 to 17 s each on 16 vCPUs (AMD EPYC).", "r²SCAN+rVV10 relaxation of a slab in our DFT code, 5 runs (24 to 57 atoms): 18 to 146 s each on 16 vCPUs (AMD EPYC, Intel Xeon).", "r²SCAN+rVV10 single point of a slab in our DFT code, 5 runs (24 to 57 atoms): 28 to 197 s each on 16 vCPUs (AMD EPYC, Intel Xeon)."]}